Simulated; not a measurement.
{"formula": "Ca2Ni2Ag", "space_group": "Immm", "property": "plasma frequency and Fermi velocity", "method": {"name": "r²SCAN", "program": "The DFT code and BoltzTraP2 26.3.1", "known_error": "In our tests on 28 metals, its plasma frequencies missed the measured ones by 13% in the median and were mostly too high, most of all in the magnets Fe and FeSn, at 1.7 and 2.6 times the measured."}, "notes": ["BoltzTraP2 interpolated the bands from 320 irreducible k-points. The sums over the Fermi surface are at 300 K, without spin–orbit coupling. The plasma frequency is Drude's, unscreened. All electrons are taken to have one mean free path λ, which isn't calculated. Correlations that make electrons heavier are left out."], "values": {"plasma_frequency_eV": 4.0, "rms_fermi_velocity_1e5_m_per_s": 5.51, "resistivity_times_mean_free_path_1e-16_ohm_m2": 17.5, "lowest_plasma_frequency_eV": 3.67, "highest_plasma_frequency_eV": 4.53, "resistivity_times_mean_free_path_along_best_axis_1e-16_ohm_m2": 14.2, "resistivity_times_mean_free_path_along_worst_axis_1e-16_ohm_m2": 21.9}, "structure": {"cell": {"a": 4.328, "b": 5.284, "c": 8.543}, "sites": [["Ca", "4i", 0, 0, 0.2982], ["Ni", "4g", 0, 0.2783, 0], ["Ag", "2b", 0, 0.5, 0.5]], "relaxed_in": "r²SCAN", "starting_structure": "a guess, made by putting other elements into another crystal's structure, and relaxing or resizing it with learned potentials"}, "ground_state": {"method": "r²SCAN", "program": "dft", "energy_above_hull_meV_per_atom": 76, "magnetic_order": "none"}, "notes_on_the_results": {"notes": ["The plasma frequency is 4.53 eV along b, 3.75 along a and 3.67 along c, with a root mean square of 4.00. On their own k-mesh, these sums have 0.39 states per eV and atom at the Fermi level.", "The resistivity times λ is 14.2 × 10⁻¹⁶ Ω m² along b, 18.2 along a and 21.9 along c, with a harmonic mean of 17.5."]}, "run_times": {"this_property": ["r²SCAN single point with band energies, 3 runs (5 atoms, 480 k-points): from 20 s (bands at 320 k-points) to 38 s (bands at 130 k-points) on 4 vCPUs (Intel Xeon), summing to 88 s.", "BoltzTraP2, band interpolation and Boltzmann transport, 2 runs (5 atoms, 4 bands): 5 s (320 irreducible k-points) and 6 s (130 irreducible k-points) on 4 vCPUs (AMD EPYC).", "Together these used 6.6 vCPU-minutes."]}}